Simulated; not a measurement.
{"formula": "Cs3Gd2Cl9", "space_group": "R-3c", "property": "magnetic ground state among collinear orders", "method": {"name": "r²SCAN+rVV10", "program": "dft", "known_error": "On compounds whose moments are Gd's in our tests, it told rightly whether a magnet has a net moment or is an antiferromagnet in 74 of 88, and gave a net moment to 14 of the 68 antiferromagnets. Its competing phases and elements may have used any of our builds. Put on one zero, their energies agreed within 0.13 meV per atom in nine of ten, but about one magnetic run in fifty ended in another state."}, "notes": ["The moments are spins alone, and a site's is that within a sphere whose radius is about 0.4 of its atom's shortest bond.", "The gap of a halide in r²SCAN+rVV10 is typically 25 to 35% too narrow, by our tests."], "caution": "Some of these results are doubtful; see the notes after them.", "values": {"magnetic_order": "antiferromagnetic", "kind_of_order_is_decided_in_this_method": false, "net_moment_μB_per_formula_unit": 0.0, "site_moments_μB": {"Gd": [6.93, -6.93]}, "list_of_orders": [{"order": "the ground state's order (spins opposed in all of the Gd–Gd pairs at 3.79 Å, all at 5.26 Å and all at 7.55 Å)", "energy_meV_per_magnetic_atom": -0.8}, {"order": "spins opposed in all of the Gd–Gd pairs at 3.79 Å, all at 5.26 Å and 1/3 at 7.55 Å", "energy_meV_per_magnetic_atom": -0.8}, {"order": "spins opposed in all of the Gd–Gd pairs at 3.79 Å, none at 5.26 Å and 2/3 at 7.55 Å", "energy_meV_per_magnetic_atom": -0.8}, {"order": "spins opposed in all of the Gd–Gd pairs at 3.79 Å, none at 5.26 Å and none at 7.55 Å", "energy_meV_per_magnetic_atom": -0.8}, {"order": "parallel spins", "energy_meV_per_magnetic_atom": 0}]}, "structure": {"cell": {"a": 13.011, "c": 18.102}, "sites": [["Cs", "18e", 0.337, 0, 0.25], ["Gd", "12c", 0, 0, 0.1454], ["Cl", "18e", 0.8445, 0, 0.25], ["Cl", "36f", 0.0074, 0.182, 0.4165]], "relaxed_in": "r²SCAN+rVV10", "starting_structure": "a guess, made by putting other elements into another crystal's structure, and relaxing or resizing it with learned potentials"}, "ground_state": {"method": "r²SCAN+rVV10", "program": "dft", "energy_above_hull_meV_per_atom": 1}, "notes_on_the_results": {"notes": ["By their coarse meshes of k-points, the list's energies can be several meV off.", "The lowest orders that were compared lie within 1 meV per magnetic atom of each other, so in this method the crystal would order only below about 10 K, if at all, unless other pairs of spins couple more strongly.", "The magnetic order is undecided, since the lowest states are too close to rank with confidence. One of them has a net moment of 7.0 μB per formula unit, and the values are for another. Spins are opposed in all of the Gd–Gd pairs at 3.79 Å and in all at 5.26 Å. The spins form alternating (012) layers, 3.0 to 4.1 Å apart.", "This is the lowest state found from 12 collinear starts. The list's distances and energies, per Gd, are from rougher runs with fewer k-points, on the structure relaxed from parallel spins. With the full k-points, and relaxed only where that promised a gain, this state lies 0.8 meV per Gd below parallel spins. Relaxing this order promised next to no gain, so its structure is the one to which the parallel start relaxed. The gap depends on the order: in r²SCAN+rVV10 and on the same k-points, another state, with a net moment of 7.0 μB per formula unit, has a gap that is 0.05 eV narrower. The list leaves out further states, from −0.4 up."]}}